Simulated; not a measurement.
{"film": "amorphous In–Ga oxide (In:Ga = 3:1)", "defect": "one H in an oxygen vacancy", "series": "Single H atoms in oxygen vacancies in amorphous In–Ga oxide (In:Ga = 3:1), from site to site", "method": "Plane-wave PAW DFT in our DFT code, at the one k-point (¼, ¼, ¼) and at the film's own fixed lattice. r²SCAN found the structures, with the middle of a smooth cutoff at 330 eV in the searches and then at 540 eV. HSE06, DD-PBE0 and HISS are single points at those structures, at 510 eV. DD-PBE0 has 1/ε∞ = 0.255 of exact exchange, by the film's calculated ε∞, and HISS is a double range-separated hybrid. An even number of electrons was relaxed without spin, and then tested for a lower magnetic state in r²SCAN, but in the hybrids only at saddles with a narrow gap. \"HSE06, relaxed\" is no single point, but has each structure converged again in HSE06. At each charge DFT relaxed starting structures about the site, and for a full shell that stayed there a learned potential proposed more. The lowest form at the site was taken, which needn't be the lowest in the cell. Where hops were searched, it then settled, step by step, into any lower minimum that it reaches with its electrons kept, either over less than 0.2 eV or, if that minimum is no hop away, by a way no higher than its lowest hop. Values are for the settled form unless they say otherwise. Only forms with the H on metal were searched, and a hydroxyl beside trapped electrons may lie lower. Further electrons count as the defect's if a metal within 4.2 Å of the H has a good share of them, so their trap may be a new bond beside it. Some starts at −1 moved metals or an O by 1 to 3 Å to make room for one, and how fast such a form arises is unknown. The learned potential followed up only the first round of those starts, and only where that gave a new or lower form. A hop moves an O or H by over 1.5 Å to another site, or changes what an H is bonded to. It keeps any trapped electrons at every minimum and saddle on its way, and in r²SCAN has a barrier back of at least 0.15 eV. Its barrier is r²SCAN's highest saddle over the start, with no zero-point energy or correction for images. Where it has several, those within 0.1 eV of that one were tested too, and some lower ones, as where its prefactor is large. Its rate adds the waiting time over any of them that lengthens the wait by a quarter or more in some method. An untested one may still be the slowest. A rate is along that one way, and counts no time in any minimum but the start. A hop's end may fall further. A single hop may be undone, so these aren't the activation energies of diffusion. Climbing-image nudged elastic bands (NEBs) ran towards the likeliest neighbouring minima. A saddle was sought at each hump, and any that converged was relaxed down both sides, until saddles, or NEBs with no hump, joined the two ends, or a few rounds had run. The lowest hops found are given, with each sort of end in turn. Rates are from harmonic transition-state theory with quantum modes and no thermal expansion, times Skodje and Truhlar's tunnelling factor for a parabolic barrier. A prefactor is one saddle's rate divided by exp(−barrier/kT), so it includes the zero-point energy, which the barrier leaves out. Every method's rate has r²SCAN's prefactor, in which any other mode within 15 cm⁻¹ of zero counts as 15. The modes are the whole cell's, at the lower cutoff. Structures and charges are r²SCAN's. In, Ga and Zn count as bonded to O within 2.65, 2.35 and 2.5 Å, and to H within 2.45, 2.2 and 2.25. A bond to O is broken or made if it passes that by 0.15 Å on both sides. Coordinates are in Å from the O, the vacant site, the H or the middle of two H.", "film's_making": "The film is modelled by 8 cubic, periodic and stoichiometric cells of 180 atoms, with no surface and no hydrogen of their own. A learned potential cooled each from a melt, at 10 K/ps from 1,900 to 700 K, at no pressure. r²SCAN relaxed the cells to zero pressure, though a cube keeps a shear stress of about 1 GPa, and aged them: it put a vacancy (neutral, and +2) or a proton at each O, or a hydride beside each metal atom, relaxed, undid that and relaxed again, and kept any form that was over 0.04 eV lower with no O–O or metal–metal bond. A wider search can still find lower ones. A sputtered or ALD film isn't made so, and its structure may differ.", "known_errors": "At 34 sites r²SCAN's search was repeated with twice the effort and another seed. Of their 50 lowest barriers, 37 stayed within 0.05 eV. The rest moved by a median of 24%, and three several-fold, mostly as the defect began in another form. At the full cutoff and with opposite finite differences, 12 hops' r²SCAN prefactors moved by 0.08 of a decade (root mean square; 20%), but the harmonic approximation itself wasn't tested. Converged again in cells eight times as large, in r²SCAN at the lower cutoff, 61 barriers moved by 0.10 eV (root mean square; 12% of their mean), and most where the defect rearranges the film widely. Nine more had saddles whose filled level lay over r²SCAN's conduction edge or within 0.3 eV of it, and at least four of those ionised. Even with their electrons kept at the defect, the nine fell by 25% on average (17% in HSE06 at those structures), and two by over 75%. At the same structures, 31 r²SCAN barriers differed in VASP by 0.05 eV (root mean square; 6%). Against the RPA at the same structures, 36 barriers of defects with H were on average 12% lower in r²SCAN, and 7 to 8% in HSE06 and DD-PBE0, while HISS's scattered by 12%. For 24 of bare vacancies, the root mean square difference was 5% in HSE06 and DD-PBE0, 10% in r²SCAN and 14% in HISS.", "lab_check": "We found no measured barrier or rate that is known to be this defect's, so these values are unchecked. Models of films' anneals and transistors' drift that were built on like calculations have missed their tests against measurements.", "cell": {"atoms": "In54 Ga18 O108", "side_Å": 13.28, "film's_density_g/cm³": 6.51}, "site": "cell 6, site 169 (In3), an O that was chosen at random, apart from its cell's others", "charges": [{"charge": "+1", "start": {"vacant_O_site_in_the_perfect_film": {"its_metals_(and_how_many_O_each_has)": "In at 2.14 Å (5 O), In at 2.19 Å (6 O), In at 2.28 Å (6 O)", "Bader_charge_e": -1.31, "electron's_potential_energy_over_the_mean_at_O_eV": 0.22}, "hydrogen_is": "H on metal", "hydrogen": [{"nearest_O_Å": 2.775, "its_metals": "In at 1.97 Å (5 O), In at 2.00 Å (5 O)", "Bader_charge_e": -0.5}]}, "search": "36 relaxations at neighbouring places, 20 NEBs and 29 saddles", "ionising": "It can give electrons to the conduction band, as it becomes a hydroxyl. In r²SCAN the lowest such way found has its top 1.60 eV over the start. That is only an upper bound, and has no rate, since the band lies well over its true edge at this k-point. That way is lower than any hop that was found at this charge, so in r²SCAN it would probably ionise first.", "hops": [{"hop": "from H on metal to a hydroxyl", "saddles_on_the_way": 1, "H_moves_Å": [2.94], "film's_change": {"furthest_move": "In by 0.92 Å", "move_over_0.5_Å": "1 In and 2 O", "bonds_broken": "2 In–O", "bonds_made": "1 Ga–O"}, "saddle": {"its_unstable_mode_moves_most": "H", "hydrogen": [{"nearest_O_Å": 1.551, "its_metals": "In at 1.93 Å (3 O), In at 2.45 Å (5 O)", "Bader_charge_e": -0.07}], "atoms_within_3.5_Å_of_the_moving_H_xyz": "H 0.00 0.00 0.00; O -0.67 0.73 -1.19; In 0.35 -0.04 1.90; In 1.02 -0.17 -2.22; O -1.66 0.36 2.23; O 1.79 1.74 -1.56; O 1.33 1.86 1.86; In -0.79 -2.83 -0.56; O -0.49 -1.74 -2.39; O -2.64 -1.50 -0.12; In -2.49 -0.21 -1.84; In -0.11 2.83 -1.32; Ga 2.39 2.22 0.23; O 2.65 -1.27 -1.52; In 3.05 -1.32 0.52", "imaginary_wavenumber_cm⁻¹": 1080}, "end": {"hydrogen_is": "a hydroxyl", "hydrogen": [{"nearest_O_Å": 0.977, "next_O_Å": 2.25, "between_those_O_Å": 3.22, "nearest_O's_metals": "In at 2.16 Å (6 O), In at 2.28 Å (5 O), In at 2.39 Å (5 O)", "Bader_charge_e": 0.57}], "trapped_electrons": {"of_the_highest_filled_level": "In with 3 O has 27% (and gains 0.84 e), In with 5 O has 9% (and gains 0.22 e)", "closest_of_those_metals": "In–In at 2.97 Å, against 3.40 in the perfect film"}}, "end_over_the_start_eV": {"r²SCAN": 0.22, "HSE06": 0.1, "DD-PBE0": 0.11, "HISS": 0.28, "HSE06, relaxed": 0.09}, "barrier_eV": {"r²SCAN": 1.63, "HSE06": 1.68, "DD-PBE0": 1.71, "HISS": 1.98, "HSE06, relaxed": 1.67}, "barrier's_range_across_methods": {"eV": 0.35, "percent_of_their_mean": 20}, "repeats": [{"method": "r²SCAN in VASP 6.6.1, with its usual PAW potentials (In_d, Ga_d, Zn, O and H), at 600 eV and at the same k-point and structures. Where a filled level lies within 0.5 eV of the conduction edge, the lower of a singlet and a triplet is taken. A charged cell's PBEsol start warns of BRMIX, as it begins from neutral atoms.", "barrier_eV": 1.59}], "zero-point_change_eV": -0.08, "rates": {"100 °C": {"prefactor_THz": 180.0, "log10_of_the_rate_per_second": {"r²SCAN": -7.8, "HSE06": -8.5, "DD-PBE0": -8.8, "HISS": -12.5, "HSE06, relaxed": -8.4}, "range_in_decades": 4.7, "H's_rate_over_D's": 2.6}, "250 °C": {"prefactor_THz": 77.0, "log10_of_the_rate_per_second": {"r²SCAN": -1.9, "HSE06": -2.3, "DD-PBE0": -2.5, "HISS": -5.2, "HSE06, relaxed": -2.2}, "range_in_decades": 3.4, "H's_rate_over_D's": 1.8}, "400 °C": {"prefactor_THz": 56.0, "log10_of_the_rate_per_second": {"r²SCAN": 1.5, "HSE06": 1.2, "DD-PBE0": 1.0, "HISS": -1.1, "HSE06, relaxed": 1.2}, "range_in_decades": 2.6, "H's_rate_over_D's": 1.6}}}, {"hop": "from H on metal to a hydroxyl", "saddles_on_the_way": 1, "H_moves_Å": [3.2], "film's_change": {"furthest_move": "In by 0.96 Å", "move_over_0.5_Å": "1 In, 1 O and 1 Ga", "bonds_broken": "2 In–O and 1 Ga–O", "bonds_made": "2 Ga–O"}, "saddle": {"its_unstable_mode_moves_most": "H", "hydrogen": [{"nearest_O_Å": 1.449, "next_O_Å": 2.55, "between_those_O_Å": 2.83, "nearest_O's_metals": "Ga at 1.93 Å (5 O), In at 2.12 Å (5 O), In at 2.20 Å (5 O)", "its_metals": "In at 2.04 Å (4 O), In at 2.37 Å (5 O)", "Bader_charge_e": -0.08}], "atoms_within_3.5_Å_of_the_moving_H_xyz": "H 0.00 0.00 0.00; O 0.18 1.04 -1.00; In -0.55 -0.06 1.96; In 1.91 -1.39 0.21; Ga 1.38 2.10 0.08; O 0.36 1.86 1.70; In -0.12 -0.32 -2.60; O 2.54 0.64 0.23; O 1.61 -1.33 -1.87; O -2.60 0.20 1.66; In -1.17 2.63 -1.67; O -1.90 0.94 -2.65", "imaginary_wavenumber_cm⁻¹": 1295}, "end": {"hydrogen_is": "a hydroxyl", "hydrogen": [{"nearest_O_Å": 0.977, "next_O_Å": 1.84, "between_those_O_Å": 2.79, "nearest_O's_metals": "In at 2.20 Å (5 O), In at 2.33 Å (7 O), In at 2.35 Å (5 O)", "Bader_charge_e": 0.59}], "trapped_electrons": {"of_the_highest_filled_level": "In with 3 O has 28% (and gains 0.84 e), In with 5 O has 9% (and gains 0.24 e)", "closest_of_those_metals": "In–In at 2.94 Å, against 3.40 in the perfect film"}}, "end_over_the_start_eV": {"r²SCAN": 0.04, "HSE06": -0.06, "DD-PBE0": -0.04, "HISS": 0.16, "HSE06, relaxed": -0.06}, "barrier_eV": {"r²SCAN": 1.64, "HSE06": 1.64, "DD-PBE0": 1.66, "HISS": 1.9, "HSE06, relaxed": 1.64}, "barrier's_range_across_methods": {"eV": 0.26, "percent_of_their_mean": 15}, "zero-point_change_eV": -0.07, "rates": {"100 °C": {"prefactor_THz": 250.0, "log10_of_the_rate_per_second": {"r²SCAN": -7.7, "HSE06": -7.8, "DD-PBE0": -8.1, "HISS": -11.2, "HSE06, relaxed": -7.7}, "range_in_decades": 3.5, "H's_rate_over_D's": 3.6}, "250 °C": {"prefactor_THz": 84.0, "log10_of_the_rate_per_second": {"r²SCAN": -1.8, "HSE06": -1.9, "DD-PBE0": -2.1, "HISS": -4.3, "HSE06, relaxed": -1.9}, "range_in_decades": 2.5, "H's_rate_over_D's": 2.0}, "400 °C": {"prefactor_THz": 58.0, "log10_of_the_rate_per_second": {"r²SCAN": 1.5, "HSE06": 1.5, "DD-PBE0": 1.3, "HISS": -0.4, "HSE06, relaxed": 1.5}, "range_in_decades": 1.9, "H's_rate_over_D's": 1.7}}}, {"hop": "H moves among the metals", "saddles_on_the_way": 1, "H_moves_Å": [4.15], "film's_change": {"furthest_move": "In by 0.49 Å", "bonds_broken": "1 In–O"}, "saddle": {"its_unstable_mode_moves_most": "H", "hydrogen": [{"nearest_O_Å": 2.181, "its_metals": "In at 1.79 Å (5 O), In at 2.00 Å (5 O), Ga at 2.16 Å (5 O)", "Bader_charge_e": -0.39}], "atoms_within_3.5_Å_of_the_moving_H_xyz": "H 0.00 0.00 0.00; In 0.64 -1.35 1.00; In -1.96 0.32 -0.28; Ga 1.11 1.79 0.46; O 2.17 0.25 0.03; O -1.43 -1.71 0.11; O -0.71 2.06 0.62; O -1.52 1.41 -2.00; O 1.36 2.04 -1.74; Ga 2.59 0.48 -1.78; O -0.27 -1.23 2.98; O -2.75 0.26 1.74; O 1.71 1.82 2.40", "imaginary_wavenumber_cm⁻¹": 145}, "end": {"hydrogen_is": "H on metal", "hydrogen": [{"nearest_O_Å": 2.325, "its_metals": "Ga at 1.85 Å (4 O), In at 1.87 Å (5 O)", "Bader_charge_e": -0.46}]}, "end_over_the_start_eV": {"r²SCAN": 1.86, "HSE06": 1.79, "DD-PBE0": 1.8, "HISS": 1.86, "HSE06, relaxed": 1.78}, "barrier_eV": {"r²SCAN": 2.46, "HSE06": 2.43, "DD-PBE0": 2.44, "HISS": 2.57, "HSE06, relaxed": 2.39}, "barrier's_range_across_methods": {"eV": 0.18, "percent_of_their_mean": 7}, "zero-point_change_eV": 0.03, "rates": {"100 °C": {"prefactor_THz": 0.73, "log10_of_the_rate_per_second": {"r²SCAN": -21.4, "HSE06": -21.0, "DD-PBE0": -21.1, "HISS": -22.9, "HSE06, relaxed": -20.4}, "range_in_decades": 2.4, "H's_rate_over_D's": 0.9}, "250 °C": {"prefactor_THz": 0.94, "log10_of_the_rate_per_second": {"r²SCAN": -11.8, "HSE06": -11.4, "DD-PBE0": -11.5, "HISS": -12.8, "HSE06, relaxed": -11.1}, "range_in_decades": 1.7, "H's_rate_over_D's": 1.0}, "400 °C": {"prefactor_THz": 1.1, "log10_of_the_rate_per_second": {"r²SCAN": -6.4, "HSE06": -6.2, "DD-PBE0": -6.3, "HISS": -7.2, "HSE06, relaxed": -5.9}, "range_in_decades": 1.3, "H's_rate_over_D's": 1.0}}}]}], "note_on_the_runs": "A run of rough relaxations has up to four, with the time of all and the steps of the longest.", "run_times": ["rough r²SCAN relaxations of a search, in our DFT code, 9 runs (180 atoms): 434 to 551 s each on 8 vCPUs (AMD EPYC).", "rough r²SCAN bands, with their saddles and descents, in our DFT code, 20 runs (180 atoms): 142 to 2,520 s each on 8 vCPUs (AMD EPYC, Intel Xeon).", "r²SCAN saddle search and single point, in our DFT code, 4 runs (180 atoms): 305 to 503 s each on 8 vCPUs (AMD EPYC).", "single points in HSE06, DD-PBE0, HISS, with the search for lower states, in our DFT code, 6 runs (180 atoms): 38 to 51 s each on one H200.", "HSE06 saddle search and single point, in our DFT code, 3 runs (180 atoms): 28 to 35 s each on one H200.", "r²SCAN relaxation and single point, in our DFT code, 3 runs (180 atoms): 228 to 287 s each on 8 vCPUs (AMD EPYC).", "HSE06 relaxation and single point, in our DFT code, 3 runs (180 atoms): 21 to 31 s each on one H200.", "the whole cell's rough r²SCAN force constants, by finite differences, in our DFT code, 4 runs (180 atoms): 182 to 231 s each on one H200."]}